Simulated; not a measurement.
{"property": "segregation of a dopant, solute or vacancy to a planar fault", "host": "InSb", "host_structure": "zinc-blende", "fault": "intrinsic stacking fault on (1 1 1)", "guest": "Sb on a site of In, neutral", "series": ["Guests on sites of In at the intrinsic stacking fault on (1 1 1) in zinc-blende InSb"], "definition": "A segregation energy is that of the cell with the guest at a site, less that with it at the reference, 8.1 Å from the fault's middle. A negative one means that the fault binds the guest. The record is for this charge alone, which needn't be the stable one.", "method": "r²SCAN in VASP 6.6.1, with plane waves and PAW, in a fixed periodic cell of 120 sites, in which the faults lie 19 Å apart and the guest 16.1 Å from its images. The learned potential PET-MAD, which knows no charge, relaxed 20 starts, with the guest or its neighbours pushed off each site. r²SCAN relaxed every atom, from each ideal site, and from six pushes of the guest or a neighbour, shaken and without symmetry. It took the PAW files In and Sb_GW, and our own optimiser moved the atoms. Any Bader charges are critic2's, on VASP's grid, and any moments are within the PAW spheres. The plane waves had a cutoff of 350 eV, with Gaussian smearing of 0.01 eV, and energies are taken to zero width. The k-mesh was 2×2×1, shifted off Γ. Each final structure was run with and without spin, unless it had closed shells and a gap of over 0.4 eV, and the lower state kept. HSE06 and PBEsol repeated the main sites as single points on r²SCAN's structures, at 350 and 350 eV. The structures were scaled by 0.996 for PBEsol, which brings the pure host to that functional's own volume. HSE06 began from r²SCAN's spin, at the one k-point (¼, ¼, ¼) and with a coarser grid for the orbitals, and its energies add r²SCAN's change from those to its own mesh and grid. There is no spin–orbit coupling, and no vibration or temperature. Neighbours are listed out to 3.47 Å, or to 1.22 times the nearest one's distance if that is more. The clean fault's and the perfect crystal's values are from smaller cells, with their own meshes and cutoffs.", "known_errors": "No segregation energy has been checked against a measurement. Wider or longer cells moved ten guests' energies by 0.003 eV (3%) on average, and at most by 0.019. A search with about three times the starts, and harder shakes, changed one of 32 cases drawn at random by over 0.01 eV: an interstitial H, by 0.08. None of those guests had a lone pair. Any checks and tests that are quoted were made in another program, our DFT code, on like cells. On 33 cases in semiconductors, the two programs' segregation energies differed on average by 0.005 eV (2%) in r²SCAN and 0.004 (2%) in HSE06, and at most by 0.04 of 1.5 eV.", "doubts": ["Some of these results are doubtful; see the notes after them."], "segregation_energy_on_the_site_nearest_the_fault's_middle_eV": {"r2SCAN": -0.068, "HSE06": -0.055, "PBEsol": -0.063}, "agreement": "The methods agree on the sign. They span 0.013, or 21% of their mean size.", "sites": [{"height_ang": 0.48, "segregation_energy_eV": {"r2SCAN": -0.068, "HSE06": -0.055, "PBEsol": -0.063}, "r2SCAN": {"without_the_guest": {"stacking": "hexagonal", "neighbours_ang": "3 Sb at 2.844, 1 Sb at 2.854"}, "neighbours_ang": "1 Sb at 2.980, 2 Sb at 2.986, 1 Sb at 3.003", "move_off_the_site_ang": 0.02, "bader_charge_e": 0.2, "gap_on_a_mesh_that_misses_the_band_edges_eV": 0.64}}, {"height_ang": -3.33, "segregation_energy_eV": {"r2SCAN": -0.025, "HSE06": -0.024, "PBEsol": -0.026}, "r2SCAN": {"without_the_guest": {"stacking": "hexagonal", "neighbours_ang": "3 Sb at 2.843, 1 Sb at 2.855"}, "neighbours_ang": "3 Sb at 2.975, 1 Sb at 3.008", "move_off_the_site_ang": 0.0, "bader_charge_e": 0.2, "gap_on_a_mesh_that_misses_the_band_edges_eV": 0.66}}, {"height_ang": 4.28, "segregation_energy_eV": {"r2SCAN": -0.023}, "r2SCAN": {"without_the_guest": {"stacking": "cubic", "neighbours_ang": "4 Sb at 2.843"}, "neighbours_ang": "1 Sb at 2.969, 3 Sb at 2.987", "move_off_the_site_ang": 0.05, "bader_charge_e": 0.2, "gap_on_a_mesh_that_misses_the_band_edges_eV": 0.65}}, {"height_ang": -7.12, "segregation_energy_eV": {"r2SCAN": 0.075}, "r2SCAN": {"without_the_guest": {"stacking": "cubic", "neighbours_ang": "4 Sb at 2.842"}, "neighbours_ang": "4 Sb at 2.976", "move_off_the_site_ang": 0.02, "bader_charge_e": 0.2, "gap_on_a_mesh_that_misses_the_band_edges_eV": 0.6}}, {"height_ang": 8.07, "role": "the reference", "stands_at_eV": 0.0, "r2SCAN": {"without_the_guest": {"stacking": "cubic", "neighbours_ang": "4 Sb at 2.842"}, "neighbours_ang": "3 Sb at 2.975, 1 Sb at 2.984", "move_off_the_site_ang": 0.01, "bader_charge_e": 0.2, "gap_on_a_mesh_that_misses_the_band_edges_eV": 0.63}}], "change_in_the_fault's_energy_for_each_percent_of_those_sites_mJ_per_m2": {"about": "It's an estimate for dilute guests spread at random, with no segregation. One part sums the energies on the 3 atomic planes of In nearest the fault, and is uncertain by about 1.9, from the reference alone. The other is from the clean fault's energies in our DFT code under biaxial strains of ±2%, as each per cent changes the lattice by +0.07%, taken as alike along all axes.", "r2SCAN": -0.7, "its_parts": {"from_the_sites": -1.0, "from_the_lattice": 0.2}}, "relaxation_volume_at_the_reference_from_the_cell's_pressure_r2SCAN_ang3": 14.8, "clean_fault_r2SCAN": {"energy_mJ_per_m2": 34.8, "expansion_along_the_normal_ang": 0.02, "volume_for_each_site_ang3": 35.42}, "perfect_crystal_r2SCAN": {"space_group": "F-43m (216)", "unstrained_cell_to_which_the_indices_refer": {"a_ang": 6.566, "b_ang": 6.566, "c_ang": 6.566, "alpha": 90.0, "beta": 90.0, "gamma": 90.0}, "bulk_modulus_at_fixed_shape_and_sites_GPa": 43, "unstrained_gap_on_its_own_denser_mesh_eV": 0.0}, "structures_r2SCAN": {"about": "The atoms are those nearest the guest, in Å from it, with z along the fault's normal.", "cell_ang": [[13.928, -8.041, 0.0], [0.0, 16.083, 0.0], [0.0, 0.0, 18.974]], "at_a_height_of_0.48_ang": ["Sb 0.000 0.000 0.000", "Sb 2.438 -1.407 -0.978", "Sb -2.437 -1.417 -0.984", "Sb 0.009 2.820 -0.983", "Sb 0.010 -0.004 3.003", "In -4.676 -0.001 0.020", "In -2.337 4.051 0.020", "In 2.341 -4.058 0.023", "In 2.347 -1.354 -3.822", "In 4.684 0.001 0.023", "In -2.344 -1.358 -3.825", "In 0.005 2.710 -3.824", "In -2.336 -4.063 0.022", "In 2.351 4.055 0.022", "In -2.338 -1.356 3.836", "In 0.006 2.705 3.837", "In 2.354 -1.358 3.842", "Sb 0.001 0.000 -4.715"], "at_the_reference": ["Sb 0.000 0.000 0.000", "Sb -0.001 -2.799 -1.005", "Sb 2.427 1.398 -1.007", "Sb -2.427 1.397 -1.007", "Sb 0.001 -0.004 2.984", "In 2.332 4.048 -0.004", "In -2.334 4.048 -0.004", "In 4.675 -0.008 -0.003", "In -2.343 -4.046 -0.002", "In 2.341 -4.046 -0.002", "In -4.677 -0.008 -0.003", "In 0.000 2.706 3.815", "In -2.345 -1.356 3.817", "In 2.347 -1.358 3.817", "In 0.000 -2.701 -3.838", "In 2.340 1.350 -3.840", "In -2.340 1.350 -3.840"]}, "notes_on_the_results": {"doubts": ["The two farthest sites differ by 0.075 eV, or 110% of the largest energy near the fault, so the reference is that uncertain."]}, "run_times": ["r²SCAN relaxation of the perfect crystal, in VASP (2 atoms): 174 s on 16 vCPUs (AMD EPYC).", "r²SCAN relaxation of a fault, with single points of it and of the perfect crystal, in VASP (10 atoms): 151 s on 32 vCPUs (Intel Xeon).", "a search of a guest's sites and forms on the learned potential PET-MAD (120 atoms): 47 s on 16 vCPUs (Intel Xeon).", "r²SCAN runs of the wide cell without a guest, in VASP, 2 runs (120 atoms): 645 to 1,441 s each on 32 vCPUs (AMD EPYC).", "r²SCAN relaxation and single point of a guest at one site, in VASP, 35 runs (120 atoms): 949 to 2,739 s each on 32 vCPUs (AMD EPYC, Intel Xeon).", "HSE06 single points on r²SCAN's structures, in VASP, 3 runs (120 atoms): 1,111 to 1,349 s each on 32 vCPUs (AMD EPYC, Intel Xeon).", "PBEsol search for the perfect crystal's volume, in VASP (2 atoms): 21 s on 16 vCPUs (Intel Xeon).", "PBEsol single points on r²SCAN's structures, in VASP, 3 runs (120 atoms): 142 to 227 s each on 32 vCPUs (AMD EPYC)."]}